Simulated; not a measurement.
{"subject": "Segregation of Nb to the Σ9 (114)[1-10] symmetric tilt boundary of Mo (bcc)", "series": ["Guests at the Σ9 (114)[1-10] symmetric tilt boundary of Mo (bcc), in which the guest changes", "Nb at the grain boundaries of Mo (bcc), in which the boundary changes", "Nb at the Σ9 (114)[1-10] symmetric tilt boundary of bcc metals, in which the host changes"], "method": "Plane-wave PAW r²SCAN, at a cutoff of 450 eV, with no spin–orbit coupling, zero-point energy or entropy. The periodic cell has 144 sites and one guest for every 0.84 nm² of the boundary, 8.9 Å from its images. Its size is fixed, and its second boundary, whose atoms are held, is 13.6 Å away. The learned potential PET-MAD proposed forms at the boundary from 25 starts. r²SCAN relaxed 7 of those forms, mostly the likeliest to be lowest. The perfect crystal, in a cell of 128 sites, was searched likewise. The starts had the guest both on sites and in holes, and an atom that it replaces goes to the perfect crystal. A guest beside a vacancy wasn't tried, and a large one may lie lower there. Relaxations ran to 0.015 eV/Å, looser than the program's default, on 5 k-points with a Gaussian smearing of 0.25 eV. Each energy is a single point on 24 k-points, at a smearing of 0.15 eV, with a search for lower electronic states, extrapolated to no smearing. In those the program solves a few k-points and interpolates to the rest, which isn't its default, and the search's trials take a coarser mesh. The other cells' meshes are about as dense. The other methods are such single points on r²SCAN's lowest structures, scaled to their own volume of Mo: PBEsol (300 eV, lengths × 0.9932) and RPBE (300 eV, lengths × 1.008). Neighbours are an element's atoms up to 1.25 times as far as its nearest. A segregation energy is a form's energy less that of the guest's lowest form in the perfect crystal, so a negative one means that the boundary binds it. Whether the guest would dissolve or precipitate isn't tested.", "known_errors": "In our tests on 14 cases in metals, twice the area moved the lowest segregation energy by 0.04 eV on average (6% of the mean size, and at most 0.20 eV), and the change in the work of separation by 0.05 eV on average (5% of the mean size, and at most 0.39 eV). Harder searches on other potentials found a form over 0.05 eV lower, in the bulk or at the boundary, in none of 40 random cases, and on the faces in 1 of 40.", "lab_check": "This sort missed its lab check, of segregation energies in metals. Differences between guests' enthalpies in one metal were off by 0.43 eV, or 139% of their measured size. The median of three of our higher-energy boundaries stood for a polycrystal. Ours is the lowest site's energy at 0 K, while a measurement is made hot, and averages over many sites.", "clean_boundary": {"method": "r²SCAN", "crystal": "bcc", "sigma": 9, "disorientation_deg": 38.94, "energy_J_m2": 2.092, "excess_volume_A": 0.28, "work_of_separation_J_m2": 4.62, "roomiest_hole_radius_A": 2.16, "roomiest_hole_radius_in_the_bulk_A": 1.76, "repeat_in_coincidence_cells": 1, "found_by": "A search of 4,079 trials on interatomic potentials, ranked by the learned PET-MAD, varied the grains' slide, the boundary's number of atoms and its repeat, at the crystal's composition. r²SCAN relaxed the lowest candidates, and this is the lowest of those that ended soundly, or the simplest that ties with it."}, "in_the_perfect_crystal": [{"form": "in place of Mo", "r²SCAN": {"site_without_the_guest": {"neighbours": "14 Mo at a mean 2.91 Å", "Voronoi_volume_A3": 15.6}, "guest_to_neighbours_A": {"Mo": [2.75, 2.75, 2.75, 2.75, 2.75, 2.75, 2.75, 2.75, 3.16, 3.16, 3.16, 3.16, 3.16, 3.16]}, "guest_Voronoi_volume_A3": 15.9, "largest_move_of_the_host_A": 0.02, "guest_Bader_charge_e": 0.69}}], "at_the_boundary": [{"form": "in place of Mo, 0.3 Å from the plane (the roomiest site)", "such_places_per_nm2": 4.75, "r²SCAN": {"site_without_the_guest": {"neighbours": "12 Mo at a mean 3.05 Å", "Voronoi_volume_A3": 19.3}, "guest_to_neighbours_A": {"Mo": [2.7, 2.95, 3.01, 3.01, 3.07, 3.08, 3.09, 3.09, 3.1, 3.14, 3.17, 3.32, 3.33, 3.33, 3.33]}, "guest_Voronoi_volume_A3": 19.7, "largest_move_of_the_host_A": 0.08, "guest_Bader_charge_e": 0.9, "segregation_energy_eV": -0.55}}, {"form": "in place of Mo, 2.6 Å from the plane", "such_places_per_nm2": 4.75, "r²SCAN": {"site_without_the_guest": {"neighbours": "14 Mo at a mean 2.93 Å", "Voronoi_volume_A3": 16.1}, "guest_to_neighbours_A": {"Mo": [2.7, 2.7, 2.73, 2.77, 2.77, 2.78, 2.81, 2.95, 3.09, 3.09, 3.18, 3.18, 3.18, 3.29]}, "guest_Voronoi_volume_A3": 16.5, "largest_move_of_the_host_A": 0.04, "guest_Bader_charge_e": 0.74, "segregation_energy_eV": 0.03}}, {"form": "in place of Mo, 2.1 Å from the plane", "such_places_per_nm2": 4.75, "r²SCAN": {"site_without_the_guest": {"neighbours": "13 Mo at a mean 2.90 Å", "Voronoi_volume_A3": 16.2}, "guest_to_neighbours_A": {"Mo": [2.62, 2.67, 2.77, 2.77, 2.78, 2.83, 2.94, 2.94, 3.13, 3.13, 3.18, 3.18, 3.22]}, "guest_Voronoi_volume_A3": 16.9, "largest_move_of_the_host_A": 0.1, "guest_Bader_charge_e": 0.65, "segregation_energy_eV": 0.05}}, {"form": "in place of Mo, 2.9 Å from the plane", "such_places_per_nm2": 4.75, "r²SCAN": {"site_without_the_guest": {"neighbours": "14 Mo at a mean 2.91 Å", "Voronoi_volume_A3": 15.7}, "guest_to_neighbours_A": {"Mo": [2.7, 2.7, 2.72, 2.75, 2.76, 2.76, 2.81, 2.97, 3.04, 3.12, 3.12, 3.15, 3.17, 3.17]}, "guest_Voronoi_volume_A3": 16.1, "largest_move_of_the_host_A": 0.07, "guest_Bader_charge_e": 0.73, "segregation_energy_eV": 0.05}}, {"form": "in place of Mo, 1.9 Å from the plane", "such_places_per_nm2": 4.75, "r²SCAN": {"site_without_the_guest": {"neighbours": "9 Mo at a mean 2.82 Å", "Voronoi_volume_A3": 16.7}, "guest_to_neighbours_A": {"Mo": [2.57, 2.67, 2.73, 2.77, 2.77, 2.83, 3.12, 3.12, 3.12, 3.12, 3.2, 3.2, 3.21]}, "guest_Voronoi_volume_A3": 17.2, "largest_move_of_the_host_A": 0.09, "guest_Bader_charge_e": 0.66, "segregation_energy_eV": 0.1}}, {"form": "in place of Mo, 3.4 Å from the plane", "such_places_per_nm2": 4.75, "r²SCAN": {"site_without_the_guest": {"neighbours": "13 Mo at a mean 2.88 Å", "Voronoi_volume_A3": 15.8}, "guest_to_neighbours_A": {"Mo": [2.66, 2.73, 2.75, 2.75, 2.75, 2.75, 2.75, 2.79, 3.15, 3.15, 3.16, 3.16, 3.17]}, "guest_Voronoi_volume_A3": 16.0, "largest_move_of_the_host_A": 0.45, "guest_Bader_charge_e": 0.66, "segregation_energy_eV": 0.11}}, {"form": "in place of Mo, on the plane (the tightest site)", "such_places_per_nm2": 4.75, "r²SCAN": {"site_without_the_guest": {"neighbours": "11 Mo at a mean 2.78 Å", "Voronoi_volume_A3": 15.1}, "guest_to_neighbours_A": {"Mo": [2.58, 2.63, 2.7, 2.71, 2.71, 2.71, 2.73, 2.98, 3.0, 3.06, 3.06]}, "guest_Voronoi_volume_A3": 15.7, "largest_move_of_the_host_A": 0.07, "guest_Bader_charge_e": 0.37, "segregation_energy_eV": 0.54}}], "lowest_form": {"segregation_energy_eV": {"r²SCAN": -0.55, "PBEsol": -0.51, "RPBE": -0.49}, "agreement": "The methods agree on the sign. In r²SCAN, PBEsol and RPBE the boundary binds the guest. They span 0.06 eV, or 11% of the largest."}, "cohesion": {"method": "The cell is parted at the weakest cut that was found for the clean boundary (others may be as weak) by 13 Å of vacuum, with a dipole correction, and relaxed. The change in the work of separation is the guest's energy on the faces less that in its lowest form at the boundary (Rice and Wang's measure), so a positive one strengthens it and a negative one embrittles it. This is ideal brittle parting, with no plasticity, and it matters only as far as the guest gathers there. r²SCAN relaxed 5 of the potential's forms on the faces.", "lab_check": "This sort passed its lab check, of the sign of a guest's effect on cohesion in metals. Most of those measurements are loose, and the size of the change is unchecked.", "with_the_guest_in_its_lowest_form_on_or_just_under_either_face": {"form": "in place of Mo, 0.5 Å beneath the outermost plane of a face, though open to the vacuum", "r²SCAN": {"site_without_the_guest": {"neighbours": "8 Mo at a mean 2.81 Å"}, "guest_to_neighbours_A": {"Mo": [2.68, 2.71, 2.73, 2.73, 2.78, 3.12, 3.12, 3.18, 3.23, 3.23]}, "largest_move_of_the_host_A": 0.13, "guest_Bader_charge_e": 0.57, "change_in_work_function_eV": -0.01, "segregation_energy_eV": -0.15}, "change_in_work_of_separation_eV_per_guest": {"r²SCAN": 0.4, "PBEsol": 0.35, "RPBE": 0.38}, "at_this_coverage": {"r²SCAN": {"J_m2": 0.08, "percent_of_the_clean_work": 1.6}}, "agreement": "The methods agree on the sign. In r²SCAN, PBEsol and RPBE it raises the work of separation of the boundary. They span 0.05 eV, or 13% of the largest."}, "with_the_guest_left_where_that_cut_finds_it": "the same form"}, "structure": {"about": "The lowest form at the boundary, relaxed in r²SCAN, in Å, from the guest outwards. The boundary is normal to z.", "cell": [[8.912, 0.0, 0.0], [0.0, 9.452, 0.0], [0.0, 0.0, 27.294]], "atoms": "Nb 0.00 0.00 0.00; Mo 0.00 -2.70 -0.07; Mo 0.00 2.63 1.33; Mo -2.24 0.46 1.96; Mo 2.24 0.46 1.96; Mo 0.00 2.73 -1.40; Mo -2.23 2.12 -0.05; Mo 2.24 2.12 -0.05; Mo -2.24 0.54 -2.07; Mo 2.24 0.54 -2.07; Mo 0.00 -1.58 2.72; Mo 0.00 -1.50 -2.80; Mo -2.22 -2.03 -1.41; Mo 2.23 -2.03 -1.41; Mo -2.22 -2.11 1.32; Mo 2.22 -2.11 1.32; Mo 0.00 1.01 3.41; Mo 0.00 1.11 -3.49; Mo 4.45 0.00 0.10; Mo 0.00 -4.19 -2.11; Mo 0.00 -4.28 1.97; Mo 2.23 3.14 2.73; Mo -2.23 3.14 2.73; Mo -2.23 3.24 -2.79; Mo 2.23 3.24 -2.79; Mo 2.23 -1.05 4.21; Mo -2.23 -1.05 4.21; Mo -2.23 -0.95 -4.29; Mo 2.23 -0.95 -4.29; Mo -4.45 -2.63 -0.07; Mo 2.25 -4.72 0.17; Mo -2.25 -4.72 0.17; Mo -4.46 2.63 1.33; Mo -4.45 2.73 -1.41; Mo 4.46 -1.59 2.71; Mo -4.45 -1.49 -2.80; Mo -2.23 -3.61 -3.51; Mo 2.23 -3.61 -3.51; Mo 2.23 -3.71 3.42; Mo -2.23 -3.71 3.42; Mo 0.00 3.67 4.22; Mo 2.23 1.55 4.92; Mo -2.23 1.55 4.92; Mo 0.00 -0.55 5.67; Mo 4.46 1.01 3.41; Mo 0.00 3.77 -4.30; Mo -2.23 1.65 -5.01; Mo 2.23 1.65 -5.01; Mo -4.45 1.11 -3.50; Mo 0.00 -0.44 -5.76; Mo 0.00 -3.17 4.91; Mo 0.00 -3.07 -5.01; Mo -4.45 -4.18 -2.09; Mo 4.46 -4.27 1.96; Mo 0.00 2.06 6.39; Mo 0.00 2.16 -6.47; Mo 4.46 3.67 4.22; Mo 4.46 -0.55 5.67; Mo -4.45 3.77 -4.30; Mo 2.23 -2.66 6.39; Mo -2.23 -2.66 6.39; Mo -4.46 -0.45 -5.76; Mo -2.23 -2.56 -6.47; Mo 2.23 -2.56 -6.47; Mo 4.45 -3.18 4.91; Mo -4.46 -3.07 -5.01; Mo 2.23 4.18 5.68; Mo -2.23 4.18 5.68; Mo -2.23 4.28 -5.76; Mo 2.23 4.28 -5.76; Mo 2.23 -0.02 7.18; Mo -2.23 -0.02 7.18; Mo -2.23 0.08 -7.26; Mo 2.23 0.08 -7.26; Mo 4.45 2.06 6.39; Mo -4.46 2.17 -6.47; Mo 0.00 -2.13 7.89; Mo 0.00 -2.03 -7.98; Mo 0.00 4.71 7.19; Mo 2.23 2.59 7.89; Mo -2.23 2.59 7.89; Mo 0.00 -4.64 -7.27; Mo 0.00 0.49 8.64; Mo -2.23 2.70 -7.98; Mo 2.23 2.70 -7.98; Mo 0.00 0.60 -8.74; Mo 4.45 -2.13 7.89; Mo -4.46 -2.03 -7.98; Mo 4.45 4.71 7.18; Mo -4.46 -4.64 -7.26; Mo 4.45 0.49 8.64; Mo 2.23 -1.63 9.36; Mo -2.23 -1.63 9.36; Mo 2.23 -1.52 -9.44; Mo -2.23 -1.52 -9.44; Mo -4.46 0.60 -8.74; Mo 0.00 3.10 9.36; Mo 2.23 -4.23 8.64; Mo -2.23 -4.23 8.64; Mo 2.23 -4.12 -8.74; Mo -2.23 -4.12 -8.74; Mo 0.00 3.20 -9.44; Mo 2.23 1.03 10.15; Mo -2.23 1.03 10.15; Mo 2.23 1.14 -10.23; Mo -2.23 1.14 -10.23; Mo 0.00 -3.70 10.15; Mo 4.45 3.10 9.36; Mo 0.00 -3.59 -10.23; Mo 0.00 -1.09 10.86; Mo 4.45 3.20 -9.44; Mo 0.00 -0.99 -10.93; Mo 2.23 3.63 10.86; Mo -2.23 3.63 10.86; Mo 0.00 1.60 11.56; Mo 4.45 -3.70 10.15; Mo 4.45 -3.59 -10.23; Mo 2.23 3.74 -10.93; Mo -2.23 3.74 -10.93; Mo 4.45 -1.09 10.86; Mo 0.00 1.70 -11.70; Mo 4.45 -0.99 -10.93; Mo 2.22 -3.12 11.56; Mo -2.23 -3.12 11.56; Mo 2.23 -3.03 -11.70; Mo -2.23 -3.03 -11.70; Mo 2.22 -0.57 12.24; Mo -2.23 -0.57 12.24; Mo 4.45 1.60 11.56; Mo 2.22 -0.46 -12.32; Mo -2.23 -0.46 -12.32; Mo 4.45 1.70 -11.70; Mo 0.00 4.15 12.24; Mo 0.00 4.27 -12.32; Mo 0.00 0.05 13.59; Mo 4.45 4.15 12.24; Mo 0.00 -2.58 -13.49; Mo 4.45 4.27 -12.32; Mo 2.22 2.14 -13.49; Mo -2.23 2.14 -13.49; Mo 4.45 0.05 13.59; Mo 4.45 -2.58 -13.49; Mo 2.22 -4.68 13.59; Mo -2.23 -4.68 13.59"}, "run_times": ["relaxations with the learned potential PET-MAD, which propose the guest's sites, 3 runs (128 to 144 atoms): 78 to 249 s each on 16 vCPUs (AMD EPYC).", "r²SCAN relaxation, 13 runs (128 to 144 atoms): 177 to 1,264 s each on 8 vCPUs (AMD EPYC, Intel Xeon).", "r²SCAN single point, with a search for lower electronic states, in the DFT code, 2 runs (128 atoms): 340 to 589 s each on 16 vCPUs (AMD EPYC).", "PBEsol stresses of the perfect crystal, for its lattice, in the DFT code (1 atoms): 5 s on 16 vCPUs (AMD EPYC).", "PBEsol single point, with a search for lower electronic states, in the DFT code, 3 runs (128 to 144 atoms): 22 to 30 s each on one H200.", "PBEsol single point, with a search for lower electronic states, in the DFT code, 2 runs (128 to 144 atoms): 144 to 545 s each on 16 vCPUs (AMD EPYC).", "RPBE stresses of the perfect crystal, for its lattice, in the DFT code (1 atoms): 4 s on 16 vCPUs (AMD EPYC).", "RPBE single point, with a search for lower electronic states, in the DFT code, 4 runs (128 to 144 atoms): 25 to 37 s each on one H200.", "RPBE single point, with a search for lower electronic states, in the DFT code, 2 runs (128 to 144 atoms): 100 to 686 s each on 16 vCPUs (AMD EPYC).", "r²SCAN single point, with a search for lower electronic states, in the DFT code, 10 runs (144 atoms): 48 to 111 s each on one H200.", "PBEsol single point, with a search for lower electronic states, in the DFT code (144 atoms): 27 s on one H100.", "r²SCAN relaxation, 2 runs (144 atoms): 17 to 19 s each on one H200.", "r²SCAN relaxation, 5 runs (144 to 145 atoms): 344 to 827 s each on 16 vCPUs (AMD EPYC, Intel Xeon).", "r²SCAN single point, with a search for lower electronic states, in the DFT code (144 atoms): 96 s on one H100."]}